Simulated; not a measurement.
{"formula": "GdSeBr", "space_group": "Pmmn", "property": "magnetic ordering temperature, exchange couplings and magnons", "method": {"name": "r²SCAN+rVV10 fit to collinear orders' energies, with a classical Monte Carlo", "program": "The DFT code and UppASD 6.0.2", "known_error": "Our tests had too few crystals with such spins to give its error."}, "notes": ["These values belong to the calculated collinear order, which may well not be the real one, and another order would have others.", "The couplings are from the energies of collinear orders, with the relaxed crystal held. 23 runs were made, in cells of up to 24 atoms. The k-meshes have 18 to 48 points.", "The Curie–Weiss temperature is much rougher than an ordering temperature, and can have the wrong sign where couplings compete.", "A coupling's neighbours are the number of such pairs that an atom of its first site has, on average.", "With the same couplings, quantum spins S would have mean-field and Curie–Weiss temperatures (S + 1)/S times as large as these classical ones.", "The model leaves out the spins' dipolar energy, which matters where they order at a few kelvin.", "The remaining notes are on the crystal's structure and ground state.", "The gap in r²SCAN+rVV10 is typically 20 to 30% too narrow, by our tests.", "r²SCAN+rVV10 can choose the wrong magnetic order, or give one to a crystal that really has none."], "caution": "Some of these results are doubtful; see the notes after them.", "structure": {"origin_choice": 2, "cell": {"a": 4.178, "b": 5.667, "c": 7.94}, "sites": [["Gd", "2a", 0.25, 0.25, 0.1496], ["Se", "2b", 0.25, 0.75, 0.1023], ["Br", "2b", 0.25, 0.75, 0.6082]], "relaxed_in": "r²SCAN+rVV10", "starting_structure": "a guess, made by putting other elements into another crystal's structure, and relaxing or resizing it with learned potentials"}, "values": {"neel_temperature_K": 4.2, "mean_field_temperature_K": 11, "curie_weiss_temperature_K": -21, "model_keeps_the_order": null, "magnon_bandwidth_meV": null, "mean_spins_with_what_they_induce_μB": {"Gd": 7.0}, "chief_couplings": [{"pair": "Gd–Gd", "distance_Å": 4.18, "neighbours": 2, "spins": "opposed", "J_meV": -0.49}, {"pair": "Gd–Gd", "distance_Å": 4.25, "neighbours": 4, "spins": "half opposed", "J_meV": -0.6}, {"pair": "Gd–Gd", "distance_Å": 5.67, "neighbours": 2, "spins": "opposed", "J_meV": -0.93}, {"pair": "Gd–Gd", "distance_Å": 6.58, "neighbours": 4, "spins": "half opposed", "J_meV": 0.0}, {"pair": "Gd–Gd", "distance_Å": 7.04, "neighbours": 4, "spins": "parallel", "J_meV": -0.02}, {"pair": "Gd–Gd", "distance_Å": 7.28, "neighbours": 4, "spins": "half opposed", "J_meV": -0.01}, {"pair": "Gd–Gd", "distance_Å": 7.94, "neighbours": 2, "spins": "parallel", "J_meV": 0.0}, {"pair": "Gd–Gd", "distance_Å": 8.36, "neighbours": 2, "spins": "parallel", "J_meV": -0.03}]}, "ground_state": {"method": "r²SCAN+rVV10", "program": "dft", "energy_above_hull_meV_per_atom": 19, "magnetic_order": "antiferromagnetic"}, "notes_on_the_results": {"notes": ["They are fitted to E = −Σ J e·e over pairs of unit vectors, so a positive J favours parallel spins. There are 8 couplings, out to 8.4 Å, which take in those of longer bonds. The fit misses the energies by 0.01 meV per spin, where those energies span 4.1 meV per spin.", "All of one atom's couplings add up to: Gd +2.72 meV. In such a sum each counts as positive where it favours this order. In the model, parallel spins lie 4.1 meV per spin above this order, with the structure held.", "Cooled in UppASD, the model ends in a spiral or canted state, 0.01 meV per spin below this order. That gain is 0.6% of the cooled state's energy. In that state the Gd–Gd pairs at 4.25 Å that are opposed in this order have a mean cosine of −0.39, and the Gd–Gd pairs at 4.25 Å that are parallel in this order have a mean cosine of +0.39. The gain is under twice what the fit misses its own energies by, so it doesn't show which state is really lower.", "In a classical Monte Carlo (UppASD) the cooled state orders at 4.2 K, against 11 K in mean field. That state isn't the collinear order that was calculated, but is nearly level with it and has no net moment either, so its temperatures are taken for the crystal's. In one direction its order has next to no stiffness, since its layers or chains are hardly coupled or since couplings cancel, and a lone layer or chain of such spins never quite orders. So the Monte Carlo's figure is only an estimate: the temperature at which the order spreads across the finite sample that was simulated, or across one of its layers. Whether and where the real crystal orders would depend on its anisotropy and on quantum fluctuations, which are left out. Couplings that oppose this order cancel 33% of those that favour it. The Monte Carlo's figure is sensitive to errors in that share.", "The remaining notes are on the crystal's structure and ground state.", "The crystal's relaxation moved far from the starting structure.", "Another structure of this formula, one built by analogy with a form of GdSBr, in space group P2_1/c, lies 5 meV per atom below the crystal."]}, "run_times": {"this_property": ["r²SCAN+rVV10 single point, 17 runs (spin-polarised): from 14 s (6 atoms, 48 k-points) to 25 s (12 atoms, 30 k-points) on 4 vCPUs (Intel Xeon), summing to 5.7 min.", "r²SCAN+rVV10 single point, 6 runs (24 atoms, 18 k-points, spin-polarised): 8 to 32 s each on 16 vCPUs, summing to 1.7 min.", "UppASD, classical Heisenberg Monte Carlo temperature scan with the model's ground state (4 spins and 48 couplings per cell, supercells of some thousands of spins): 76 s on 16 vCPUs (AMD EPYC).", "Together these used 70 vCPU-minutes."]}}